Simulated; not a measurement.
{"property": "local vibrational modes of a defect", "host": "zinc-blende ZnSe", "formula": "ZnSe", "defect": "Li on a site of Zn paired with N on a site of Se", "symbol": "Li_Zn–N_Se", "charge": "-1", "space_group_of_the_host": "F-43m", "series": ["Local modes of N on a site of Se paired with another defect, in zinc-blende ZnSe", "Local modes of Li_Zn–N_Se in zinc-blende ZnSe, by charge", "Local modes of Li_Zn–N_Se(-1) across hosts"], "method": "Every value is calculated by DFT, and not measured, in the plane-wave PAW program VASP 6.6.1, and is in the meta-GGA r²SCAN unless it's under another method's name. The cell has 64 sites, on the lattice of r²SCAN in our DFT code, with a shifted 2×2×2 k-mesh, a cutoff of 500 eV and the PAW files Li_sv_GW, N_GW_new, Se_GW and Zn_GW. Its charge has a uniform background, and its forces no correction for that. Each run began with a rough one in PBEsol, from neutral atoms, whose mismatch in charge can set off a BRMIX warning there. The form and spin that it starts from were the lowest at this charge in HSE06, in a search of many sites, shapes and spins in our DFT code, on an earlier build, in which this charge is stable for some Fermi levels. That leaves out states whose carrier spreads into the host's bands. Such a search misses a lower form in about 4% of cases. r²SCAN relaxed that start, and moved each light atom (N#1 and Li#2) by ±0.02 Å along three axes. The other force constants began as the perfect supercell's in r²SCAN, with guessed springs for new bonds. Those that a local mode needs were then calculated, by further moves along it, until at least 95% of it lay along calculated moves. That analysis is by our own code. To compare methods, r²SCAN, the screened hybrid HSE06 and the GGAs PBEsol and RPBE were each set to relax the defect in a cell of 64 sites with one k-point, and to move it there along the highest of those modes, up to three (only the highest of a degenerate set), allowing for a small change in their shape. All keep that one lattice. Each method's own would change its values. There is no dispersion term, spin–orbit coupling, temperature or zero-point expansion of the lattice.", "lab_check": "For modes of heavier atoms, r²SCAN passed a check against 45 measured lines in semiconductors, with none in an oxide. It found no mode for one. Its harmonic values of the rest were 2.0% off on average and 9% at worst, and its changes between defects in one host were 8% off, with the right sign in 269 of the 270 that were over 3%. HSE06 was about 2% off, and PBEsol and RPBE 3 to 4% too low. Over both H and heavier atoms, 45 isotope shifts were 4.6% off. Most of the measured lines were read in abstracts, reviews and tables, and no mode in a gap of the host's bands was among them.", "known_error": "No larger cell was tried in this host. In silicon, a cell of this size with this k-mesh mostly gave wavenumbers up to 3% lower than one of 216 sites, and another structure for H beside Pt or Ag. Harder PAW files at 950 eV changed 115 defects' modes by 0.5% on average and 7% at most. Moving every atom changed three defects' by at most 0.2%. A mode near a band's edge can count as local in one cell and not in another, and one can be missed if it's weakly localised, above all in a gap, or if it lies mostly on a displaced neighbour. Under 1,000 cm⁻¹ HSE06's values, which come from its forces, are now and then rough. ", "definitions": "A local mode here lies outside the perfect crystal's phonon bands (over 1% above their top, or in a gap and 2.5% clear of them), and has at least 30% of its kinetic energy on the light atoms and their neighbours. The defect's other atoms may have modes of their own, which are given apart, and only where they were calculated and lie over 2% above the bands. The point group is that of the atoms within about 3 Å of the defect, to 0.05 Å. Modes that it makes degenerate are given as one, at their mean, since the cell's shape and its k-points can split them, and can lower the point group too. Wavenumbers are harmonic unless they're called anharmonic, and are for each element's commonest isotope. Whether a mode shows in infrared absorption or Raman scattering isn't calculated. A light atom's force constants and own wavenumbers are with every other atom held, along its three principal axes, and aren't lines of a spectrum. Its quartiles are those of the wavenumbers among which its kinetic energy along that axis is shared once all atoms move. Inside the host's bands these are rough, since they rest mostly on the perfect crystal's force constants, and are no sharp lines. A small v is a vacancy.", "notes": ["A light atom's bond is 1.1% off that of the search, whose cell had 216 sites, so this cell may be too small for it.", "PBEsol has no values, as by our test it relaxed to another structure, or put the unpaired electrons elsewhere.", "RPBE has no values, as by our test it relaxed to another structure, or put the unpaired electrons elsewhere."], "structure_in_r²SCAN": {"shape": "One N lies 0.39 Å from a 4-fold site of Se, with 3 Zn at 1.98 Å and 1 Li at 2.48 Å. One Li lies 0.37 Å from a 4-fold site of Zn, with 1 N at 2.48 Å and 3 Se at 2.54 Å. Those two atoms are 2.48 Å apart.", "point_group": "C3v", "atoms_Å": {"N#1": "0.000 0.000 0.000", "Li#2": "-1.432 -1.435 -1.427", "Zn#3": "1.001 -1.381 1.001", "Zn#4": "-1.380 1.002 1.001", "Zn#5": "1.001 1.002 -1.380", "Se#6": "-3.019 -3.018 -0.236", "Se#7": "-0.237 -3.017 -3.018", "Se#8": "-3.017 -0.238 -3.017"}, "largest_force_left_eV/Å": 0.006}, "electrons_in_r²SCAN": {"net_spin_μB": 1, "moments_in_the_atoms'_spheres_μB": {"N#1": 0.56}, "least_gap_within_one_spin_at_the_k_point_eV": 0.67, "energies_of_other_net_spins_above_it_unrelaxed_with_64_sites_and_one_k_point_eV": {"3 μB": 2.75}}, "top_of_the_host's_phonon_bands_in_r²SCAN": "248 cm⁻¹, from the force constants of a perfect cell of 216 sites. Those lack the long-range field of the longest longitudinal optical waves, which may lie higher, or in a gap. Without that field a gap among the optical bands can also close, and a mode in it then isn't listed.", "local_modes": [{"r²SCAN_wavenumber_cm⁻¹": 526, "degeneracy": 2, "split_in_this_cell_into_cm⁻¹": [526, 525], "lies": "112% above the host's phonon bands", "shares_of_its_kinetic_energy": {"N#1": 0.92, "Zn#3": 0.03, "Zn#4": 0.03, "Zn#5": 0.03}, "isotopes_in_r²SCAN": [{"change": "¹⁵N in place of ¹⁴N at N#1", "wavenumber_cm⁻¹": 509, "shift_cm⁻¹": -16.2}], "by_method_with_64_sites_and_one_k_point_cm⁻¹": {"r²SCAN": 529, "HSE06": 528}, "methods'_range_as_%_of_their_mean": 0.1}, {"r²SCAN_wavenumber_cm⁻¹": 329, "degeneracy": "unclear, as this calculation mixes a degenerate pair with a single mode beside it", "split_in_this_cell_into_cm⁻¹": [330, 329], "lies": "33% above the host's phonon bands", "motion": "It's shared by N#1 and Li#2.", "shares_of_its_kinetic_energy": {"Li#2": 0.49, "N#1": 0.4, "Zn#4": 0.02, "Zn#5": 0.02, "Zn#3": 0.02}, "isotopes_in_r²SCAN": [{"change": "¹⁵N in place of ¹⁴N at N#1", "wavenumber_cm⁻¹": 325, "shift_cm⁻¹": -4.4}, {"change": "⁶Li in place of ⁷Li at Li#2", "wavenumber_cm⁻¹": 342, "shift_cm⁻¹": 13.0}], "by_method_with_64_sites_and_one_k_point_cm⁻¹": {"r²SCAN": 338, "HSE06": 332}, "methods'_range_as_%_of_their_mean": 2.0}, {"r²SCAN_wavenumber_cm⁻¹": 326, "degeneracy": "unclear, as this cell splits it from a partner, or mixes it with another mode, or its partner was missed", "lies": "31% above the host's phonon bands", "shares_of_its_kinetic_energy": {"Li#2": 0.93, "Se#8": 0.03}, "moves_for_a_longest_of_1": {"Li#2": "0.60 -0.78 0.21", "Se#8": "-0.04 0.03 -0.03"}, "changes_of_bonds_with_those_moves": {"Li#2–Se#6": -0.22, "Li#2–Se#7": -0.68, "Li#2–Se#8": 0.92}, "direction_of_Li#2's_move": "14° from a ⟨110⟩ direction", "isotopes_in_r²SCAN": [{"change": "⁶Li in place of ⁷Li at Li#2", "wavenumber_cm⁻¹": 351, "shift_cm⁻¹": 24.4}], "by_method_with_64_sites_and_one_k_point_cm⁻¹": {"r²SCAN": 317, "HSE06": 354}, "methods'_range_as_%_of_their_mean": 11.1}], "light_atoms_in_r²SCAN": [{"atom": "N#1", "neighbours_Å": {"Zn#4": 1.978, "Zn#5": 1.978, "Zn#3": 1.978}, "principal_axes": [{"axis": "0.25 -0.80 0.55", "force_constant_eV/Å²": 13.1, "own_wavenumber_cm⁻¹": 504, "quartiles_cm⁻¹": [530, 530, 530]}, {"axis": "0.78 -0.18 -0.60", "force_constant_eV/Å²": 13.1, "own_wavenumber_cm⁻¹": 504, "quartiles_cm⁻¹": [530, 530, 530]}, {"axis": "0.58 0.58 0.58", "force_constant_eV/Å²": 4.73, "own_wavenumber_cm⁻¹": 303, "quartiles_cm⁻¹": [330, 330, 330]}]}, {"atom": "Li#2", "neighbours_Å": {"N#1": 2.479, "Se#6": 2.539, "Se#7": 2.543, "Se#8": 2.544}, "principal_axes": [{"axis": "0.54 0.25 -0.80", "force_constant_eV/Å²": 2.64, "own_wavenumber_cm⁻¹": 320, "quartiles_cm⁻¹": [330, 330, 330]}, {"axis": "0.61 -0.77 0.17", "force_constant_eV/Å²": 2.59, "own_wavenumber_cm⁻¹": 317, "quartiles_cm⁻¹": [330, 330, 330]}, {"axis": "-0.58 -0.58 -0.57", "force_constant_eV/Å²": 0.99, "own_wavenumber_cm⁻¹": 196, "quartiles_cm⁻¹": [160, 200, 220]}]}], "bonds_by_method_with_64_sites_and_one_k_point_Å": {"mean from N#1 to Zn#4, Zn#5 and Zn#3": {"r²SCAN": 1.975, "HSE06": 1.987}, "Li#2–N#1": {"r²SCAN": 2.47, "HSE06": 2.646}}, "host_crystal": {"primitive_cell_Å": ["2.8333 -2.8333 0.0000", "-2.8333 0.0000 -2.8333", "2.8333 2.8333 0.0000"], "supercell_matrices": {"64 sites": [[-2, 0, 2], [-2, 0, -2], [-2, -4, -2]]}}, "run_times": ["r²SCAN relaxation, force constants and local modes, in VASP, in the small cell, on a 2×2×2 k-mesh (64 atoms): 10,012 s on 32 vCPUs (AMD EPYC).", "r²SCAN relaxation and displacements, in VASP, in the small cell (64 atoms): 1,327 s on 32 vCPUs (AMD EPYC).", "HSE06 relaxation and displacements, in VASP, in the small cell (64 atoms): 19,026 s on 32 vCPUs (AMD EPYC).", "PBEsol relaxation and displacements, in VASP, in the small cell (64 atoms): 861 s on 32 vCPUs (Intel Xeon).", "RPBE relaxation and displacements, in VASP, in the small cell (64 atoms): 1,269 s on 32 vCPUs (AMD EPYC).", "r²SCAN single point at another spin, in VASP, in the small cell (64 atoms): 533 s on 32 vCPUs (AMD EPYC)."]}